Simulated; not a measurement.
{"material": "P6₃mc MoN(11-20) on Cm AlGa₃N₄(010) [wurtzite (11-20)]", "family": "metals on semiconductors and insulators", "design": {"substrate": "AlGa3N4", "film": "MoN", "fit": 1}, "method": "One abrupt interface between two stoichiometric slabs in vacuum, at 0 K, with the film strained to the substrate. Indices are on the axes of each space group's standard setting. Each crystal was relaxed beforehand in r²SCAN+rVV10 in VASP. The learned potential PET-MAD ranked its faces and endings, and with D3 chose the arrangement, and but for magnetic metals and some other magnets set the film's thinning and inner displacements and each slab's far face, which DFT holds as they are. r²SCAN+rVV10 in our DFT code (PAW, 480 eV, dipole correction) relaxed up to 6 Å on each side of the interface, and the same atoms of each slab alone, for up to three pairs of endings. The values are those of the pair with the highest work of separation less the cost of its two cuts, which is the potential's less what the bare slabs gain in DFT. Band edges are those of the unstrained bulk crystals in HSE06, plus any spin–orbit shift from r²SCAN in VASP, lined up by the atoms' potentials in each slab's middle, and followed to the interface along any field there.", "check_against_measurements": {"summary": "The barriers were compared with published measurements on 249 pairs, whatever face was measured and with a pair's two barriers related by its measured gap, and were 0.45 eV off for electrons and 0.53 for holes (root mean square), with the largest misses on wide gaps. Their differences between two substrates under one metal beat predicting none, though for electrons only narrowly without the gaps of over 5 eV, but those between two metals on one substrate didn't: they were 0.44 eV off against 0.38, though 70% of those measured at 0.2 eV or more had the right sign. The works were compared with those of 62 pairs, mostly from liquid drops on ceramics or glass and then raised by 28% (the median by which the solid metals' calculated surface energies exceed their liquids' measured surface tensions), and were 0.76 J/m² too high on average, most of all on nitrides, SiC and diamond, and their differences were worse than predicting none (1.04 against 0.54 J/m²). The dipole is unchecked. Where two metals' barriers were calculated to differ by 0.65 eV or more, the measured difference was typically a third of that, so a ranking of metals is the calculation's, and may not hold in real contacts. The 25 electron barriers that were calculated at 0.6 eV or less, with 1.5 eV or more for holes, were 0.5 eV too low on average. About a fifth of the library was added after this comparison: most of its magnets, ordered alloys and semimetals, every crystal of over 24 atoms, and those with Pr, Nd or a noble gas. Eleven electron barriers with those metals, seven of them Cr's, were then 0.77 eV off, or 0.43 without Cr on BN, which was 2.2 eV too low. Three more were stopped unfinished.", "properties": {"electron barrier": {"bar": "missed, with an error in a change of substrate of 0.63 eV, against a bar of 0.40 and 1.31 for predicting no change", "least_change_taken_as_resolved": "0.65 eV"}, "hole barrier": {"bar": "missed, with an error in a change of substrate of 0.80 eV, against a bar of 0.40 and 1.71 for predicting no change", "least_change_taken_as_resolved": "0.8 eV"}}, "failed": {"a barrier's change between two metals on one substrate": "an error of 0.44 eV, against a bar of 0.40 and 0.38 for predicting no change", "work of separation": "an error in a change of 1.04 J/m², against a bar of 0.45 and 0.54 for predicting no change"}}, "known_limit": "Against measurements of liquid metals on crystals with a gap, this method's works of separation did worse than predicting no change. They are those of ideal, clean faces, and can be many times the measured ones, above all on diamond, SiC and nitrides. Our DFT code often warns that a k-mesh, which is shifted off Γ, lacks the crystal's symmetry. For 107 bulk crystals with that warning, the HSE06 gaps were within 0.1 eV of VASP's. Its effect on the slabs is untested.", "warnings": ["AlGa₃N₄ is a small ordered cell, which stands for a crystal whose mixed atoms are usually disordered. Its gap and band edges may differ from a random one's by a few tenths of an eV.", "Nothing tests how far the two crystals would react in time, or whether this interface could be grown. Other faces, endings or oxygen contents can give very different values."], "caution": "Some of these results are doubtful; see the notes after them.", "substrate": {"formula": "AlGa3N4", "space_group": "Cm", "lattice_lengths_A": [11.642, 3.161, 5.475], "face": "(010)", "cells_in_the_ending": 1, "outer_planes_before_relaxing": "AlGa₃N₄, AlGa₃N₄ at 1.6 Å", "on_the_relaxed_bare_face": "each element's outermost atom lies at a depth of 0.0 Å for N, 0.2 Å for Ga and 0.3 Å for Al", "hse06_gap_eV": 3.73, "r2scan_rvv10_gap_without_spin_orbit_coupling_eV": 2.87, "spin_orbit_coupling_included": true, "bare_ionisation_energy_eV": 6.68, "bare_electron_affinity_eV": 2.95}, "film": {"formula": "MoN", "space_group": "P6_3mc", "lattice_lengths_A": [5.733, 5.733, 5.637], "face": "(11-20)", "cells_in_the_ending": 1, "outer_planes_before_relaxing": "Mo₄N₄, Mo₄N₄ at 1.4 Å, Mo₄N₄ at 2.9 Å", "on_the_relaxed_bare_face": "each element's outermost atom lies at a depth of 0.0 Å for N and 0.1 Å for Mo", "note": "The lattice lengths are the unstrained crystal's, and the bare levels the strained film's.", "bare_work_function_eV": 4.18}, "fit": "1 cell of MoN(11-20) on 1 of AlGa₃N₄(010), with [0001] along [001], in 56.3 Å² and 176 atoms; the film is strained by +3.5% and −2.9% in the plane and −0.2% along its normal", "values": {"electron_barrier_eV": 0.88, "hole_barrier_eV": 2.85, "work_of_separation_J_per_m2": 2.67, "shortest_distance_across_A": 1.91, "interface_dipole_eV": 0.35}, "standard_errors": {"electron_barrier_eV": 0.01, "hole_barrier_eV": 0.01}, "definitions": {"electron_barrier_eV": "The substrate's conduction edge less the Fermi level.", "hole_barrier_eV": "The Fermi level less the substrate's valence edge.", "work_of_separation_J_per_m2": "The energy to part the interface into two relaxed slabs, with the film still strained.", "shortest_distance_across_A": "The shortest distance between an atom of the substrate and one of the film.", "interface_dipole_eV": "How far joining raises the film's levels against the substrate's, from where a common vacuum level puts them.", "standard_errors": "Rough allowances for tied endings, a field in a slab, charge in r²SCAN's bands or a semimetal's gap on the k-mesh. They aren't statistical, and leave out the method's own error."}, "search": ["the learned potential PET-MAD, with D3's dispersion, relaxed 64 placings of 3 pairs of endings, and has a work of separation of 2.99 J/m² for this one", "AlGa₃N₄ ends, before relaxing and in one cell of its face, in AlGa₃N₄, AlGa₃N₄ at 1.6 Å", "MoN ends, before relaxing and in one cell of its face, in Mo₄N₄, Mo₄N₄ at 1.4 Å, Mo₄N₄ at 2.9 Å", "AlGa₃N₄'s indices are on its ordered cell's axes, and its (010) is the (11-20) face of its parent wurtzite"], "other_endings": ["in the same DFT with MoN ending in Mo₄N₄, Mo₄N₄ at 1.5 Å, Mo₄N₄ at 3.0 Å, which ranks 0.03 J/m² behind: electron barrier 0.85 eV, hole barrier 2.88 eV, dipole +0.35 eV and work of separation 2.68 J/m², with a bare work function of 4.15 eV for MoN and N–Al nearest across (its joined cell's furthest atom, of Mo, moved 0.24 Å; less sure, for a slab that may have changed form)", "in the same DFT with MoN ending in Mo₂N₂, Mo₄N₄ at 1.5 Å, Mo₄N₄ at 3.0 Å (the cut goes through a plane of Mo₄N₄, and leaves it partly filled, with Mo₂N₂), which ranks 1.10 J/m² behind: electron barrier 1.35 eV, hole barrier 2.38 eV, dipole +0.16 eV and work of separation 1.70 J/m², with a bare work function of 4.46 eV for MoN and N–Al nearest across (its joined cell's furthest atom, of Al, moved 1.08 Å; less sure, for a rearranged bare slab and a slab that may have changed form)", "another pair of endings ties with the first, in this ranking or in the potential's alone, so its values could have come first"], "bonding": "shortest distance across 1.91 Å (N–Al, the film's atom first); contacts within 1.17 times their covalent radii and 0.7 Å of both atoms' shortest: N–Al 1.8 per nm² at 1.91 Å, N–Ga 5.3 per nm² at 1.96–1.97 Å, Mo–N 10.7 per nm² at 2.21–2.48 Å, Mo–Al 1.8 per nm² at 2.60 Å, Mo–Ga 1.8 per nm² at 2.65 Å", "structure": {"cell_A": [[5.475, 0.0, 0.0], [0.001, 10.274, 0.0], [0.0, 0.0, 46.08]], "symbols": "Ga Ga Ga Al N N N N Ga Ga Ga Al N N N N Ga Ga Ga Al N N N N Ga Ga Ga Al N N N N Ga Ga Ga Al N N N N Ga Ga Ga Al N N N N Ga Ga Ga Al N N N N Ga Ga Ga Al N N N N Ga Ga Ga Al N N N N Ga Ga Ga Al N N N N Ga Ga Ga Al N N N N Ga Ga Ga Al N N N N Mo Mo N N N N Mo Mo Mo Mo Mo Mo N N N N Mo Mo N N N N Mo Mo Mo Mo Mo Mo N N N N Mo Mo N N N N Mo Mo Mo Mo Mo Mo N N N N Mo Mo N N N N Mo Mo Mo Mo Mo Mo N N N N Mo Mo N N N N Mo Mo Mo Mo Mo Mo N N N N", "substrate_atoms": 96, "positions_from_the_learned_potential_A": [[2.54, 5.03, 7.35], [1.08, 2.45, 7.36], [2.56, 10.17, 7.35], [1.09, 7.61, 7.38], [2.76, 3.22, 7.21], [0.88, 0.65, 7.1], [2.71, 8.36, 7.15], [0.9, 5.85, 7.14], [5.45, 0.0, 8.67], [3.67, 7.72, 8.68], [5.46, 5.15, 8.67], [3.66, 2.59, 8.7], [0.04, 8.32, 8.73], [3.65, 5.78, 8.71], [5.44, 3.2, 8.72], [3.65, 0.69, 8.71], [2.73, 5.14, 10.32], [0.92, 2.58, 10.32], [2.74, 0.01, 10.32], [0.92, 7.72, 10.32], [2.78, 3.17, 10.31], [0.9, 0.63, 10.29], [2.71, 8.34, 10.3], [0.91, 5.81, 10.29], [5.48, 10.27, 11.88], [3.65, 7.72, 11.88], [0.01, 5.16, 11.88], [3.65, 2.59, 11.88], [0.04, 8.31, 11.88], [3.65, 5.77, 11.88], [5.44, 3.21, 11.88], [3.66, 0.69, 11.88], [2.74, 5.14, 13.46], [0.91, 2.58, 13.46], [2.75, 0.02, 13.46], [0.92, 7.72, 13.46], [2.78, 3.17, 13.46], [0.91, 0.64, 13.46], [2.7, 8.34, 13.46], [0.92, 5.83, 13.46], [5.48, 10.27, 15.04], [3.65, 7.72, 15.04], [0.01, 5.16, 15.04], [3.65, 2.59, 15.04], [0.04, 8.31, 15.04], [3.65, 5.77, 15.04], [5.44, 3.21, 15.04], [3.66, 0.69, 15.04], [2.74, 5.14, 16.62], [0.91, 2.58, 16.62], [2.75, 0.02, 16.62], [0.92, 7.72, 16.62], [2.78, 3.17, 16.62], [0.91, 0.64, 16.62], [2.7, 8.34, 16.62], [0.92, 5.83, 16.62], [5.48, 10.27, 18.2], [3.65, 7.72, 18.2], [0.01, 5.16, 18.2], [3.65, 2.59, 18.2], [0.04, 8.31, 18.2], [3.65, 5.77, 18.2], [5.44, 3.21, 18.2], [3.66, 0.69, 18.2], [2.74, 5.14, 19.78], [0.92, 2.58, 19.76], [2.75, 0.03, 19.78], [0.91, 7.72, 19.76], [2.77, 3.18, 19.78], [0.91, 0.64, 19.8], [2.69, 8.35, 19.77], [0.92, 5.82, 19.8], [0.0, 10.26, 21.35], [3.65, 7.73, 21.3], [0.01, 5.14, 21.35], [3.66, 2.6, 21.32], [0.03, 8.3, 21.34], [3.65, 5.79, 21.4], [5.44, 3.19, 21.35], [3.66, 0.7, 21.4], [2.75, 5.19, 22.99], [0.91, 2.53, 22.9], [2.75, 0.08, 22.98], [0.89, 7.67, 22.89], [2.74, 3.23, 22.87], [0.9, 0.59, 22.98], [2.64, 8.4, 22.86], [0.91, 5.77, 22.98], [5.47, 10.08, 24.49], [3.64, 7.84, 24.31], [0.01, 4.95, 24.48], [3.66, 2.71, 24.34], [0.03, 8.18, 24.43], [3.63, 5.88, 24.69], [5.46, 3.05, 24.46], [3.63, 0.8, 24.67], [5.03, 4.0, 38.81], [2.3, 9.4, 38.81], [0.98, 7.71, 38.97], [3.72, 5.68, 38.97], [0.98, 2.57, 38.98], [3.72, 0.55, 38.98], [5.03, 9.14, 38.8], [2.29, 4.26, 38.8], [5.02, 1.67, 37.7], [2.29, 1.45, 37.7], [2.29, 6.59, 37.7], [5.02, 6.8, 37.69], [3.52, 8.36, 37.58], [0.78, 5.04, 37.58], [3.53, 3.22, 37.58], [0.79, 10.18, 37.58], [4.98, 9.11, 36.17], [2.24, 4.29, 36.17], [1.0, 2.43, 36.19], [3.73, 0.69, 36.19], [1.0, 7.57, 36.19], [3.73, 5.82, 36.19], [4.97, 3.97, 36.15], [2.23, 9.43, 36.15], [5.02, 6.86, 34.77], [2.29, 6.54, 34.76], [2.28, 1.4, 34.76], [5.02, 1.72, 34.76], [3.49, 3.25, 34.75], [0.75, 10.15, 34.75], [3.53, 8.39, 34.75], [0.79, 5.01, 34.75], [4.97, 3.97, 33.36], [2.24, 9.43, 33.36], [1.0, 7.59, 33.32], [3.74, 5.81, 33.32], [1.0, 2.45, 33.3], [3.74, 0.68, 33.3], [4.97, 9.1, 33.27], [2.23, 4.3, 33.27], [5.0, 1.73, 31.89], [2.27, 1.4, 31.88], [2.29, 6.54, 31.88], [5.02, 6.87, 31.88], [3.48, 8.38, 31.88], [0.74, 5.02, 31.88], [3.53, 3.26, 31.88], [0.79, 10.14, 31.88], [4.96, 9.11, 30.46], [2.22, 4.29, 30.48], [1.0, 2.44, 30.46], [3.74, 0.69, 30.46], [1.01, 7.58, 30.45], [3.74, 5.82, 30.45], [4.96, 3.97, 30.42], [2.22, 9.44, 30.44], [5.03, 6.86, 29.02], [2.28, 6.53, 29.01], [2.28, 1.4, 29.01], [5.02, 1.72, 29.02], [3.48, 3.23, 29.03], [0.75, 10.15, 29.04], [3.5, 8.37, 29.03], [0.77, 5.01, 29.03], [4.94, 3.99, 27.62], [2.21, 9.39, 27.59], [1.01, 7.61, 27.61], [3.77, 5.76, 27.64], [1.01, 2.48, 27.61], [3.76, 0.63, 27.64], [4.94, 9.12, 27.6], [2.22, 4.26, 27.57], [5.0, 1.77, 26.33], [2.27, 1.31, 26.34], [2.29, 6.45, 26.35], [5.0, 6.91, 26.33], [3.42, 8.29, 26.26], [0.77, 5.11, 26.27], [3.4, 3.14, 26.2], [0.76, 10.24, 26.28]], "relaxed_positions_A": [[2.54, 5.03, 7.35], [1.08, 2.45, 7.36], [2.56, 10.17, 7.35], [1.09, 7.61, 7.38], [2.76, 3.22, 7.21], [0.88, 0.65, 7.1], [2.71, 8.36, 7.15], [0.9, 5.85, 7.14], [5.45, 0.0, 8.67], [3.67, 7.72, 8.68], [5.46, 5.15, 8.67], [3.66, 2.59, 8.7], [0.04, 8.32, 8.73], [3.65, 5.78, 8.71], [5.44, 3.2, 8.72], [3.65, 0.69, 8.71], [2.73, 5.14, 10.32], [0.92, 2.58, 10.32], [2.74, 0.01, 10.32], [0.92, 7.72, 10.32], [2.78, 3.17, 10.31], [0.9, 0.63, 10.29], [2.71, 8.34, 10.3], [0.91, 5.81, 10.29], [5.48, 10.27, 11.88], [3.65, 7.72, 11.88], [0.01, 5.16, 11.88], [3.65, 2.59, 11.88], [0.04, 8.31, 11.88], [3.65, 5.77, 11.88], [5.44, 3.21, 11.88], [3.66, 0.69, 11.88], [2.74, 5.14, 13.46], [0.91, 2.58, 13.46], [2.75, 0.02, 13.46], [0.92, 7.72, 13.46], [2.78, 3.17, 13.46], [0.91, 0.64, 13.46], [2.7, 8.34, 13.46], [0.92, 5.83, 13.46], [5.48, 10.27, 15.04], [3.65, 7.72, 15.04], [0.01, 5.16, 15.04], [3.65, 2.59, 15.04], [0.04, 8.31, 15.04], [3.65, 5.77, 15.04], [5.44, 3.21, 15.04], [3.66, 0.69, 15.04], [2.74, 5.14, 16.62], [0.91, 2.58, 16.62], [2.75, 0.02, 16.62], [0.92, 7.72, 16.62], [2.78, 3.17, 16.62], [0.91, 0.64, 16.62], [2.7, 8.34, 16.62], [0.92, 5.83, 16.62], [5.48, 10.27, 18.2], [3.65, 7.72, 18.2], [0.01, 5.16, 18.2], [3.65, 2.59, 18.2], [0.04, 8.31, 18.2], [3.65, 5.77, 18.2], [5.44, 3.21, 18.2], [3.66, 0.69, 18.2], [2.74, 5.14, 19.8], [0.91, 2.58, 19.77], [2.75, 0.03, 19.8], [0.92, 7.72, 19.77], [2.77, 3.18, 19.77], [0.91, 0.64, 19.79], [2.7, 8.35, 19.76], [0.92, 5.82, 19.79], [0.0, 10.26, 21.37], [3.65, 7.73, 21.33], [0.01, 5.14, 21.36], [3.65, 2.6, 21.34], [0.03, 8.31, 21.33], [3.65, 5.79, 21.39], [5.44, 3.2, 21.33], [3.66, 0.7, 21.39], [2.73, 5.19, 23.01], [0.9, 2.54, 22.93], [2.75, 0.09, 23.0], [0.89, 7.68, 22.91], [2.73, 3.24, 22.87], [0.9, 0.61, 22.97], [2.64, 8.41, 22.85], [0.9, 5.79, 22.97], [5.48, 10.11, 24.52], [3.62, 7.89, 24.35], [-0.02, 4.98, 24.49], [3.64, 2.72, 24.38], [0.01, 8.21, 24.42], [3.61, 5.91, 24.66], [5.43, 3.1, 24.43], [3.62, 0.82, 24.65], [5.06, 3.98, 38.86], [2.32, 9.39, 38.86], [1.01, 7.7, 39.02], [3.75, 5.67, 39.02], [1.01, 2.56, 39.03], [3.75, 0.54, 39.03], [5.06, 9.12, 38.85], [2.32, 4.24, 38.85], [5.05, 1.66, 37.75], [2.31, 1.44, 37.75], [2.31, 6.58, 37.75], [5.05, 6.79, 37.74], [3.55, 8.34, 37.63], [0.81, 5.03, 37.63], [3.56, 3.2, 37.63], [0.82, 10.17, 37.63], [5.0, 9.1, 36.22], [2.26, 4.27, 36.22], [1.02, 2.42, 36.24], [3.76, 0.68, 36.24], [1.03, 7.56, 36.24], [3.76, 5.81, 36.24], [5.0, 3.96, 36.2], [2.26, 9.41, 36.2], [5.05, 6.85, 34.82], [2.31, 6.53, 34.81], [2.31, 1.39, 34.81], [5.04, 1.71, 34.81], [3.52, 3.24, 34.8], [0.78, 10.14, 34.8], [3.56, 8.38, 34.8], [0.82, 5.0, 34.8], [5.0, 3.96, 33.41], [2.26, 9.42, 33.41], [1.03, 7.57, 33.37], [3.77, 5.8, 33.37], [1.03, 2.44, 33.35], [3.77, 0.66, 33.35], [5.0, 9.09, 33.32], [2.26, 4.28, 33.32], [5.03, 1.72, 31.94], [2.29, 1.39, 31.93], [2.32, 6.52, 31.93], [5.05, 6.85, 31.93], [3.51, 8.37, 31.93], [0.77, 5.01, 31.93], [3.56, 3.25, 31.93], [0.82, 10.13, 31.93], [5.0, 9.09, 30.53], [2.26, 4.28, 30.56], [1.01, 2.41, 30.5], [3.75, 0.69, 30.49], [1.03, 7.57, 30.51], [3.77, 5.8, 30.52], [5.0, 3.95, 30.44], [2.26, 9.42, 30.45], [5.03, 6.82, 29.11], [2.29, 6.52, 29.1], [2.28, 1.41, 29.04], [5.02, 1.69, 29.05], [3.5, 3.24, 29.06], [0.78, 10.14, 29.06], [3.55, 8.34, 29.08], [0.83, 4.99, 29.07], [4.96, 4.0, 27.7], [2.24, 9.35, 27.7], [1.03, 7.56, 27.68], [3.77, 5.8, 27.67], [1.02, 2.46, 27.63], [3.77, 0.62, 27.67], [4.97, 9.1, 27.65], [2.24, 4.26, 27.58], [5.02, 1.77, 26.37], [2.24, 1.27, 26.38], [2.28, 6.41, 26.36], [5.06, 6.95, 26.37], [3.44, 8.29, 26.26], [0.78, 5.12, 26.28], [3.42, 3.14, 26.23], [0.79, 10.21, 26.32]], "largest_force_eV_per_A": 0.072}, "notes_on_the_results": {"warnings": ["In the joined cell, through much of the slab of MoN, some distances between neighbours have changed by about 0.3 Å beyond any strain, so it may no longer have the structure that is named."]}, "run_times": ["structure search with the learned potential PET-MAD and D3 (176 atoms): 555 s on 16 vCPUs (AMD EPYC).", "r²SCAN+rVV10 potentials and edges of a bulk crystal in our DFT code (8 atoms): 8 s on 16 vCPUs (Intel Xeon).", "HSE06 band edges of a bulk crystal in our DFT code (8 atoms): 14 s on 16 vCPUs (Intel Xeon).", "r²SCAN+rVV10 relaxation of a slab in our DFT code, 7 runs (80 to 176 atoms): 82 to 1,625 s each on 16 vCPUs (AMD EPYC, Intel Xeon).", "r²SCAN+rVV10 single point of a slab in our DFT code, 3 runs (176 atoms): 220 to 304 s each on 60 vCPUs (Intel Xeon).", "r²SCAN+rVV10 single point of a slab in our DFT code, 4 runs (80 to 96 atoms): 88 to 118 s each on 16 vCPUs (Intel Xeon)."]}